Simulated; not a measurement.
{"property": "nucleation of a metal on a surface: a small cluster, flat against heaped", "metal": "Sb", "atoms": 4, "substrate": "β-Si₃N₄(10-10) with 4.5 NH₂ and 4.5 NH per nm²", "series": ["Sb clusters on β-Si₃N₄(10-10) with 4.5 NH₂ and 4.5 NH per nm², by the number of atoms", "Clusters of 4 atoms on β-Si₃N₄(10-10) with 4.5 NH₂ and 4.5 NH per nm², by the metal", "Clusters of 4 Sb atoms, by the substrate"], "slab": "The slab was cut from the bulk crystal, with six planes of Si. Its lowest layers are held at the bulk's places, and their cut bonds are capped with H. Its top was annealed with the learned potential PET-MAD-S 1.6, and r²SCAN+rVV10 then chose among several forms. Its cell has 120 atoms.", "method": "Plane-wave PAW DFT, with a dipole correction, a 2×2 k-mesh and 0.03 eV of Gaussian smearing, from which the energies are extrapolated to none. r²SCAN+rVV10 (cutoff 510 eV) chose the structures. PBEsol (510 eV) and rev-vdW-DF2 (510 eV) relaxed those again wherever they give a value, with no wider search. All are on r²SCAN+rVV10's lattice. HSE06+D3(BJ) (510 eV) gives single points on r²SCAN+rVV10's structures. In the DFT code each final energy had a search for lower electronic states with collinear spins, which doesn't try every magnetic order. There is no spin–orbit, zero-point or thermal term, and no vibrations were calculated. The free atom is in each method's lowest state, which needn't be the real atom's.", "search": "The learned potentials PET-MAD-S v1.6.0 and PET-OMat-S v1.0.0 (with D3) and a third one relaxed 470 random, grown and altered starts, and any that split or came within 4.3 Å of its periodic image was dropped. r²SCAN+rVV10 at 450 eV on a 1×1 k-mesh shifted off Γ began to relax 16 of their low structures, and went on with 7, of which 3 had the full settings. A potential also chose some of the relaxations' steps, but every structure here ends on DFT's own forces (at most 0.06 eV/Å, or 0.08 in the other relaxed methods).", "definitions": "A cluster is heaped if an atom sits on top of others, or stands over 1.2 Å above one and clearly further from the slab, so an upright one counts. Any other is called flat, and can be tilted, puckered or even three-dimensional. Either may be a saddle. One under which a bond of the slab has parted counts apart, as reacted. Reactions, alloying and defects weren't searched for. But for their difference, the energies are of the lower of flat and heaped, and a positive binding is a gain.", "known_errors": "This method missed our own marks against measurements. In r²SCAN+rVV10, dimers' binding on metals had a median error of 47% (0.09 eV; always guessing the measured median gives 34%), too strong in 6 of 14, with the right sign in 10 of 11 changes over 0.1 eV. Lone atoms' binding, nearly all on metals, had a median error of 26% (0.53 eV; always guessing the measured median gives 15%), too strong in 21 of 26, with the right sign in 48 of 62 changes over 0.1 eV. Whether the flat cluster of six is the lower gave the observed wetting in 50 of 59 pairs, and wrongly said 'wets' in 9 and 'does not wet' in 0, while guessing that metals alone are wetted gets 50. No nitride, silica or passivated face was among these. A search of twice the effort from another seed, on 25 random pairs of this sort, ended over 0.1 eV lower for 8 of 129 structures and as much higher for 1 (by at most 1.2 eV, or 11% of that one's binding against free atoms). It found 6 forms that the first hadn't, and missed 3. With a denser mesh (and a metal one layer thicker) or a wider sheet, the binding per atom of 12 clusters of four against free atoms moved by at most 0.09 eV (2%). Heaped less flat moved by at most 0.11 eV (10% of its mean size), but for one case whose new search missed the lowest heap, by 2.0 eV.", "energies_eV": {"heaped less flat, for the whole cluster (positive if flat is lower)": {"r²SCAN+rVV10": -1.16, "PBEsol": -1.17, "rev-vdW-DF2": -1.07, "HSE06+D3(BJ)": -1.05}, "binding per atom, against lone adatoms": {"r²SCAN+rVV10": 2.03, "PBEsol": 2.13, "rev-vdW-DF2": 2.02, "HSE06+D3(BJ)": 1.97}, "binding of the last atom, against a lone adatom": {"r²SCAN+rVV10": 2.94, "PBEsol": 3.1, "rev-vdW-DF2": 2.94}, "binding per atom, against free atoms": {"r²SCAN+rVV10": 2.44, "PBEsol": 2.69, "rev-vdW-DF2": 2.59, "HSE06+D3(BJ)": 2.56}, "binding against two clusters, of 2 and 2 atoms": {"r²SCAN+rVV10": 2.55, "PBEsol": 2.6, "rev-vdW-DF2": 2.26, "HSE06+D3(BJ)": 2.45}}, "agreement_on_the_sign": {"heaped less flat, for the whole cluster (positive if flat is lower)": "all 4 methods agree", "binding per atom, against lone adatoms": "all 4 methods agree"}, "structures_in_r²SCAN+rVV10": {"surface_cell_ang": [[11.56, 0.0], [-1.57, 11.45]], "flat": {"shape": "planar", "raised_atoms": 0, "distances_between_neighbours_ang": [2.73, 2.74, 2.79, 2.79, 3.42], "each_atom's_nearest_in_the_slab_ang": ["N 2.32", "H 2.74, H 3.03", "H 3.16, H 3.23, N 3.31", "H 2.71, H 2.93"], "heights_over_the_clean_slab's_highest_atom_but_H_ang": [1.71, 1.36, 2.08, 1.31], "largest_move_of_a_slab_atom_but_H_ang": 0.29, "bader_charge_e": -0.1, "atoms'_Hirshfeld_moments_muB": [0.0, 0.0, 0.0, 0.0], "moment_of_the_cell_muB": 0.0, "highest_filled_and_lowest_empty_level_on_the_mesh_from_the_vacuum_eV": [-4.55, -3.29], "binding_within_the_cluster_lifted_off_and_frozen_eV": 7.08, "binding_of_that_frozen_cluster_to_the_slab_eV": 1.54, "distance_to_its_periodic_image_ang": 8.7, "atoms_from_its_middle_ang": ["Sb -1.22 -1.26 0.09", "Sb -1.47 1.49 -0.26", "Sb 1.15 1.18 0.47", "Sb 1.54 -1.41 -0.30"], "nearest_slab_atoms_ang": ["N -2.35 -2.42 -1.56", "H -2.06 -3.38 -1.31", "H -3.33 -2.22 -1.30", "H 1.14 -0.69 -2.89", "H -0.92 1.11 -2.92", "H 0.22 -3.94 -1.00", "H -3.93 -0.08 -1.07", "H 1.93 3.76 -1.19", "H 3.90 1.28 -1.23", "H 3.25 -2.53 -2.89", "N 2.71 3.25 -1.58", "H -0.38 4.45 -1.28", "H -2.89 2.83 -3.00"]}, "heaped": {"shape": "three-dimensional", "raised_atoms": 1, "distances_between_neighbours_ang": [2.81, 2.82, 2.82, 2.83, 2.84, 2.84], "each_atom's_nearest_in_the_slab_ang": ["H 3.78", "H 3.07, H 3.15, H 3.35, H 3.44", "H 3.10, H 3.22, H 3.30, H 3.48, H 3.53", "H 3.13, H 3.28"], "heights_over_the_clean_slab's_highest_atom_but_H_ang": [3.56, 1.27, 1.27, 2.89], "largest_move_of_a_slab_atom_but_H_ang": 0.03, "bader_charge_e": 0.05, "atoms'_Hirshfeld_moments_muB": [0.0, 0.0, 0.0, 0.0], "moment_of_the_cell_muB": 0.0, "highest_filled_and_lowest_empty_level_on_the_mesh_from_the_vacuum_eV": [-4.99, -2.05], "binding_within_the_cluster_lifted_off_and_frozen_eV": 9.05, "binding_of_that_frozen_cluster_to_the_slab_eV": 0.73, "distance_to_its_periodic_image_ang": 9.4, "atoms_from_its_middle_ang": ["Sb 0.74 0.84 1.31", "Sb -0.88 1.12 -0.98", "Sb 1.22 -0.75 -0.97", "Sb -1.07 -1.21 0.64"], "nearest_slab_atoms_ang": ["H -0.25 -0.23 -3.66", "H -1.15 -3.25 -1.73", "H -2.44 1.68 -3.65", "H 2.04 -2.21 -3.73", "H -3.34 -1.34 -1.72", "H 2.24 2.27 -1.85", "H 0.06 4.22 -1.86", "H 4.42 0.31 -1.84"]}}, "states_in_HSE06+D3(BJ)": {"flat": {"moment_of_the_cell_muB": 0.0, "highest_filled_and_lowest_empty_level_on_the_mesh_from_the_vacuum_eV": [-4.72, -3.1]}, "heaped": {"moment_of_the_cell_muB": 0.0, "highest_filled_and_lowest_empty_level_on_the_mesh_from_the_vacuum_eV": [-5.62, -1.84]}, "clean slab": {"band_edges_from_the_vacuum_on_a_2x2_mesh_through_Gamma_eV": [-5.44, -0.76]}, "D3's_part_of_heaped_less_flat_which_can_jump_with_coordination_eV": 0.34}, "lone_adatom": {"binding_against_the_free_atom_eV": {"r²SCAN+rVV10": 0.41, "PBEsol": 0.56, "rev-vdW-DF2": 0.57, "HSE06+D3(BJ)": 0.59}, "in_r²SCAN+rVV10": {"each_atom's_nearest_in_the_slab_ang": ["N 2.25"], "heights_over_the_clean_slab's_highest_atom_but_H_ang": [0.83], "largest_move_of_a_slab_atom_but_H_ang": 0.19, "bader_charge_e": -0.09, "atoms'_Hirshfeld_moments_muB": [0.8], "moment_of_the_cell_muB": 1.0, "highest_filled_and_lowest_empty_level_on_the_mesh_from_the_vacuum_eV": [-3.55, -2.62]}}, "free_atom's_unpaired_electrons": {"r²SCAN+rVV10": 3.0, "PBEsol": 3.0, "rev-vdW-DF2": 3.0, "HSE06+D3(BJ)": 3.0}, "clean_slab_in_r²SCAN+rVV10": {"band_edges_from_the_vacuum_on_a_2x2_mesh_through_Gamma_eV": [-4.8, -0.71]}, "other_runs": "Those of the lone adatom, the clean slab and the other references are in this pair's record of two atoms, and each smaller cluster's in its own.", "run_times": ["relaxations with a learned potential, and not DFT, 5 runs (124 atoms): 1 to 26 s each on one shared H100.", "search for a cluster's structures on the learned potential PET-MAD-S v1.6.0 (124 atoms): 735 s on 8 vCPUs (Intel Xeon).", "search for a cluster's structures on the learned potential PET-OMat-S v1.0.0 (124 atoms): 846 s on 8 vCPUs (Intel Xeon).", "r²SCAN+rVV10 points of a first look at a cluster, in the DFT code, 8 runs (124 atoms): 11 s each on one H100.", "r²SCAN+rVV10 points of a first look at a cluster (first steps chosen on PET-MAD-S v1.6.0, corrected to them), in the DFT code, 3 runs (124 atoms): 21 to 29 s each on one H100.", "r²SCAN+rVV10 points of a first look at a cluster (first steps chosen on PET-OMat-S v1.0.0, corrected to them), in the DFT code, 5 runs (124 atoms): 20 to 25 s each on one H100.", "r²SCAN+rVV10 points that relax a cluster (first steps chosen on PET-MAD-S v1.6.0, corrected to them), in the DFT code (124 atoms): 15 s on one H100.", "r²SCAN+rVV10 points that relax a cluster, in the DFT code, 3 runs (124 atoms): 11 s each on one H100.", "r²SCAN+rVV10 points that relax a cluster (first steps chosen on PET-OMat-S v1.0.0, corrected to them), in the DFT code, 3 runs (124 atoms): 23 to 24 s each on one H100.", "r²SCAN+rVV10 points that relax a cluster, with the search for lower states (first steps chosen on PET-MAD-S v1.6.0, corrected to them), in the DFT code (124 atoms): 25 s on one H100.", "r²SCAN+rVV10 points that relax a cluster, with the search for lower states (first steps chosen on PET-OMat-S v1.0.0, corrected to them), in the DFT code (124 atoms): 27 s on one H100.", "r²SCAN+rVV10 points that relax a cluster, with the search for lower states, in the DFT code (124 atoms): 17 s on one H100.", "PBEsol points that relax a cluster, with the search for lower states (first steps chosen on PET-MAD-S v1.6.0, corrected to them), in the DFT code (124 atoms): 37 s on one H100.", "rev-vdW-DF2 points that relax a cluster, with the search for lower states (first steps chosen on PET-MAD-S v1.6.0, corrected to them), in the DFT code (124 atoms): 34 s on one H100.", "HSE06+D3(BJ) single point of a cluster on its slab, with the search for lower states, in the DFT code, 2 runs (124 atoms): 39 to 40 s each on one H100.", "r²SCAN+rVV10 single points of a cluster lifted off its slab, with the search for lower states, in the DFT code, 2 runs (4 atoms): 9 to 13 s each on one H100.", "PBEsol points that relax a cluster, with the search for lower states, in the DFT code (124 atoms): 16 s on one H100.", "rev-vdW-DF2 points that relax a cluster, with the search for lower states, in the DFT code (124 atoms): 18 s on one H100."]}